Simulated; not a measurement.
{"series": "Ordered monolayers: R = octadecyl; diamond(111), with one H on each top C atom; 5.21 molecules per nm²", "what_changes": "the head", "about": "These values are gathered from the members' own records, and the series may have further members that aren't given here. A pair of members is compared in the methods that have both. The methods disagree on it if two put it in opposite orders, each by more than any stated margin, and it's otherwise too close to tell if one is within that margin. Signs are counted likewise. A percentage is null where the mean size is within the margin. Agreement between methods doesn't show that they're right.", "quantities": [{"quantity": "the energy of the equation, per molecule, in eV", "methods_and_checks": ["Plane-wave PAW DFT in VASP 6.6.1, at 0 K with no vibrations. rev-vdW-DF2 relaxed the structures, and r²SCAN+rVV10, optB88-vdW and BEEF-vdW are single points on those. These calculations missed our marks against measured monolayers, as their changes of work function are off by 69 to 87%, mostly too negative, and their energies are unchecked. A second, harder search of 55 random layers found a packing over 0.1 eV lower for 3 of them, by up to 0.3 eV (16%). It moved their changes of work function, which depend strongly on the packing, by about 0.14 eV (12%) on average, and by up to 1.6 eV."], "members": [{"member": "C–H* + R–CH=CH₂ → C–CH₂CH₂R*", "rev-vdW-DF2": -1.82, "r²SCAN+rVV10": -1.91, "optB88-vdW": -2.45, "BEEF-vdW": -1.11}, {"member": "C–H* + R–C≡CH → C–CH=CHR*", "rev-vdW-DF2": -2.71, "r²SCAN+rVV10": -2.79, "optB88-vdW": -3.33, "BEEF-vdW": -2.02}], "agreement": {"margin": 0.1, "all methods": {"on_each_member's_sign": {"agree": 2, "disagree": 0}, "on_each_pair's_order": {"agree": 1, "disagree": 0}}, "r²SCAN+rVV10 against rev-vdW-DF2": {"on_each_member's_sign": {"agree": 2, "disagree": 0}, "on_each_pair's_order": {"agree": 1, "disagree": 0}, "mean_difference": -0.085, "mean_absolute_difference_as_percent_of_the_mean_size": 3.8, "mean_absolute_difference_in_changes_between_members_as_percent_of_their_mean_size": 1.1}, "optB88-vdW against rev-vdW-DF2": {"on_each_member's_sign": {"agree": 2, "disagree": 0}, "on_each_pair's_order": {"agree": 1, "disagree": 0}, "mean_difference": -0.625, "mean_absolute_difference_as_percent_of_the_mean_size": 27.6, "mean_absolute_difference_in_changes_between_members_as_percent_of_their_mean_size": 1.1}, "BEEF-vdW against rev-vdW-DF2": {"on_each_member's_sign": {"agree": 2, "disagree": 0}, "on_each_pair's_order": {"agree": 1, "disagree": 0}, "mean_difference": 0.7, "mean_absolute_difference_as_percent_of_the_mean_size": 30.9, "mean_absolute_difference_in_changes_between_members_as_percent_of_their_mean_size": 2.2}}}, {"quantity": "the change of work function, in eV", "methods_and_checks": ["Plane-wave PAW DFT in VASP 6.6.1, at 0 K with no vibrations. rev-vdW-DF2 relaxed the structures, and r²SCAN+rVV10, optB88-vdW and BEEF-vdW are single points on those. These calculations missed our marks against measured monolayers, as their changes of work function are off by 69 to 87%, mostly too negative, and their energies are unchecked. A second, harder search of 55 random layers found a packing over 0.1 eV lower for 3 of them, by up to 0.3 eV (16%). It moved their changes of work function, which depend strongly on the packing, by about 0.14 eV (12%) on average, and by up to 1.6 eV."], "members": [{"member": "C–H* + R–CH=CH₂ → C–CH₂CH₂R*", "rev-vdW-DF2": -0.46, "r²SCAN+rVV10": -0.42, "optB88-vdW": -0.44, "BEEF-vdW": -0.43}, {"member": "C–H* + R–C≡CH → C–CH=CHR*", "rev-vdW-DF2": -0.41, "r²SCAN+rVV10": -0.36, "optB88-vdW": -0.37, "BEEF-vdW": -0.37}], "agreement": {"margin": 0.3, "all methods": {"on_each_member's_sign": {"agree": 2, "disagree": 0}, "on_each_pair's_order": {"agree": 0, "disagree": 0, "too_close_to_tell": 1}}, "r²SCAN+rVV10 against rev-vdW-DF2": {"on_each_member's_sign": {"agree": 2, "disagree": 0}, "on_each_pair's_order": {"agree": 0, "disagree": 0, "too_close_to_tell": 1}, "mean_difference": 0.045, "mean_absolute_difference_as_percent_of_the_mean_size": 10.3, "mean_absolute_difference_in_changes_between_members_as_percent_of_their_mean_size": null}, "optB88-vdW against rev-vdW-DF2": {"on_each_member's_sign": {"agree": 2, "disagree": 0}, "on_each_pair's_order": {"agree": 0, "disagree": 0, "too_close_to_tell": 1}, "mean_difference": 0.03, "mean_absolute_difference_as_percent_of_the_mean_size": 6.9, "mean_absolute_difference_in_changes_between_members_as_percent_of_their_mean_size": null}, "BEEF-vdW against rev-vdW-DF2": {"on_each_member's_sign": {"agree": 2, "disagree": 0}, "on_each_pair's_order": {"agree": 0, "disagree": 0, "too_close_to_tell": 1}, "mean_difference": 0.035, "mean_absolute_difference_as_percent_of_the_mean_size": 8.0, "mean_absolute_difference_in_changes_between_members_as_percent_of_their_mean_size": null}}}]}